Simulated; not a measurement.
{"subject": "Segregation of Si to the Σ11 (113)[1-10] symmetric tilt boundary of Rh (fcc)", "series": ["Guests at the Σ11 (113)[1-10] symmetric tilt boundary of Rh (fcc), in which the guest changes", "Si at the grain boundaries of Rh (fcc), in which the boundary changes", "Si at the Σ11 (113)[1-10] symmetric tilt boundary of fcc metals, in which the host changes"], "method": "Plane-wave PAW r²SCAN, at a cutoff of 450 eV, with no spin–orbit coupling, zero-point energy or entropy. The periodic cell has 168 sites and one guest for every 0.84 nm² of the boundary, 8.9 Å from its images. Its size is fixed, and its second boundary, whose atoms are held, is 13.9 Å away. The learned potential PET-MAD proposed forms at the boundary from 46 starts. r²SCAN relaxed 5 of those forms, mostly the likeliest to be lowest. The perfect crystal, in a cell of 108 sites, was searched likewise. The starts had the guest both on sites and in holes, and an atom that it replaces goes to the perfect crystal. A guest beside a vacancy wasn't tried, and a large one may lie lower there. Relaxations ran to 0.015 eV/Å, looser than the program's default, on 5 k-points with a Gaussian smearing of 0.25 eV. Each energy is a single point on 24 k-points, at a smearing of 0.15 eV, with a search for lower electronic states, extrapolated to no smearing. In those the program solves a few k-points and interpolates to the rest, which isn't its default, and the search's trials take a coarser mesh. The other cells' meshes are about as dense. The other methods are such single points on r²SCAN's lowest structures, scaled to their own volume of Rh: PBEsol (360 eV, lengths × 0.9943) and RPBE (360 eV, lengths × 1.0142). Neighbours are an element's atoms up to 1.25 times as far as its nearest. A segregation energy is a form's energy less that of the guest's lowest form in the perfect crystal, so a negative one means that the boundary binds it. Whether the guest would dissolve or precipitate isn't tested.", "known_errors": "In our tests on 14 cases in metals, twice the area moved the lowest segregation energy by 0.04 eV on average (6% of the mean size, and at most 0.20 eV), and the change in the work of separation by 0.05 eV on average (5% of the mean size, and at most 0.39 eV). Harder searches on other potentials found a form over 0.05 eV lower, in the bulk or at the boundary, in none of 40 random cases, and on the faces in 1 of 40.", "lab_check": "This sort missed its lab check, of segregation energies in metals. Differences between guests' enthalpies in one metal were off by 0.43 eV, or 139% of their measured size. The median of three of our higher-energy boundaries stood for a polycrystal. Ours is the lowest site's energy at 0 K, while a measurement is made hot, and averages over many sites.", "clean_boundary": {"method": "r²SCAN", "crystal": "fcc", "sigma": 11, "disorientation_deg": 50.48, "energy_J_m2": 0.515, "excess_volume_A": 0.12, "work_of_separation_J_m2": 4.86, "roomiest_hole_radius_A": 2.05, "roomiest_hole_radius_in_the_bulk_A": 1.9, "repeat_in_coincidence_cells": 1, "found_by": "A search of 3,020 trials on interatomic potentials, ranked by the learned PET-MAD, varied the grains' slide, the boundary's number of atoms and its repeat, at the crystal's composition. r²SCAN relaxed the lowest candidates, and this is the lowest of those that ended soundly, or the simplest that ties with it."}, "in_the_perfect_crystal": [{"form": "in place of Rh", "r²SCAN": {"site_without_the_guest": {"neighbours": "12 Rh at a mean 2.69 Å", "Voronoi_volume_A3": 13.7}, "guest_to_neighbours_A": {"Rh": [2.66, 2.66, 2.66, 2.66, 2.66, 2.66, 2.66, 2.66, 2.66, 2.66, 2.66, 2.66]}, "guest_Voronoi_volume_A3": 13.3, "largest_move_of_the_host_A": 0.03, "guest_Bader_charge_e": 0.66}}], "at_the_boundary": [{"form": "in place of Rh, 1.3 Å from the plane", "such_places_per_nm2": 16.7, "r²SCAN": {"site_without_the_guest": {"neighbours": "11 Rh at a mean 2.67 Å", "Voronoi_volume_A3": 14.1}, "guest_to_neighbours_A": {"Rh": [2.42, 2.58, 2.58, 2.58, 2.6, 2.6, 2.66, 2.67, 2.75, 2.75, 2.8]}, "guest_Voronoi_volume_A3": 13.4, "largest_move_of_the_host_A": 0.17, "guest_Bader_charge_e": 0.76, "segregation_energy_eV": -0.3}}, {"form": "in place of Rh, 3.5 Å from the plane (the tightest site)", "such_places_per_nm2": 16.7, "r²SCAN": {"site_without_the_guest": {"neighbours": "12 Rh at a mean 2.68 Å", "Voronoi_volume_A3": 13.6}, "guest_to_neighbours_A": {"Rh": [2.62, 2.62, 2.63, 2.64, 2.64, 2.65, 2.65, 2.66, 2.66, 2.68, 2.69, 2.7]}, "guest_Voronoi_volume_A3": 13.2, "largest_move_of_the_host_A": 0.04, "guest_Bader_charge_e": 0.67, "segregation_energy_eV": -0.01}}, {"form": "in place of Rh, 2.3 Å from the plane", "such_places_per_nm2": 16.7, "r²SCAN": {"site_without_the_guest": {"neighbours": "12 Rh at a mean 2.69 Å", "Voronoi_volume_A3": 13.8}, "guest_to_neighbours_A": {"Rh": [2.58, 2.59, 2.59, 2.66, 2.66, 2.69, 2.69, 2.69, 2.69, 2.69, 2.69, 2.7]}, "guest_Voronoi_volume_A3": 13.3, "largest_move_of_the_host_A": 0.07, "guest_Bader_charge_e": 0.67, "segregation_energy_eV": 0.06}}, {"form": "in place of Rh, on the plane (the roomiest site)", "such_places_per_nm2": 8.35, "r²SCAN": {"site_without_the_guest": {"neighbours": "12 Rh at a mean 2.73 Å", "Voronoi_volume_A3": 14.5}, "guest_to_neighbours_A": {"Rh": [2.65, 2.65, 2.68, 2.68, 2.68, 2.68, 2.68, 2.68, 2.76, 2.76, 2.76, 2.76]}, "guest_Voronoi_volume_A3": 14.1, "largest_move_of_the_host_A": 0.04, "guest_Bader_charge_e": 0.58, "segregation_energy_eV": 0.15}}, {"form": "interstitial, on the plane", "such_places_per_nm2": 8.35, "r²SCAN": {"nearest_site_of_the_clean_cell_A": 1.98, "guest_to_neighbours_A": {"Rh": [2.22, 2.22, 2.26, 2.26, 2.26, 2.26, 2.57, 2.58]}, "guest_Voronoi_volume_A3": 10.2, "largest_move_of_the_host_A": 0.24, "guest_Bader_charge_e": 1.75, "segregation_energy_eV": 0.69}}], "lowest_form": {"segregation_energy_eV": {"r²SCAN": -0.3, "PBEsol": -0.31, "RPBE": -0.29}, "agreement": "The methods agree on the sign. In r²SCAN, PBEsol and RPBE the boundary binds the guest. They span 0.02 eV, or 6% of the largest."}, "cohesion": {"method": "The cell is parted at the weakest cut that was found for the clean boundary (others may be as weak) by 13 Å of vacuum, with a dipole correction, and relaxed. The change in the work of separation is the guest's energy on the faces less that in its lowest form at the boundary (Rice and Wang's measure), so a positive one strengthens it and a negative one embrittles it. This is ideal brittle parting, with no plasticity, and it matters only as far as the guest gathers there. r²SCAN relaxed 3 of the potential's forms on the faces.", "lab_check": "This sort passed its lab check, of the sign of a guest's effect on cohesion in metals. Most of those measurements are loose, and the size of the change is unchecked.", "with_the_guest_in_its_lowest_form_on_or_just_under_either_face": {"form": "added, 0.8 Å beyond the outermost plane of a face", "r²SCAN": {"guest_to_neighbours_A": {"Rh": [2.34, 2.34, 2.43, 2.43, 2.56]}, "largest_move_of_the_host_A": 0.15, "guest_Bader_charge_e": 0.72, "change_in_work_function_eV": 0.08, "segregation_energy_eV": -0.85}, "change_in_work_of_separation_eV_per_guest": {"r²SCAN": -0.55, "PBEsol": -0.54, "RPBE": -0.44}, "at_this_coverage": {"r²SCAN": {"J_m2": -0.11, "percent_of_the_clean_work": -2.2}}, "agreement": "The methods agree on the sign. In r²SCAN, PBEsol and RPBE it lowers the work of separation of the boundary. They span 0.11 eV, or 20% of the largest."}, "with_the_guest_left_where_that_cut_finds_it": {"form": "in place of Rh, 0.2 Å beneath the outermost plane of a face", "r²SCAN": {"site_without_the_guest": {"neighbours": "7 Rh at a mean 2.63 Å"}, "guest_to_neighbours_A": {"Rh": [2.43, 2.43, 2.49, 2.49, 2.54, 2.64, 2.65]}, "largest_move_of_the_host_A": 0.08, "guest_Bader_charge_e": 0.58, "change_in_work_function_eV": -0.02, "segregation_energy_eV": -0.84}, "change_in_work_of_separation_eV_per_guest": {"r²SCAN": -0.54, "PBEsol": -0.56, "RPBE": -0.44}, "at_this_coverage": {"r²SCAN": {"J_m2": -0.1, "percent_of_the_clean_work": -2.1}}, "agreement": "The methods agree on the sign. In r²SCAN, PBEsol and RPBE it lowers the work of this parting, which isn't the easiest. They span 0.12 eV, or 21% of the largest."}}, "structure": {"about": "The lowest form at the boundary, relaxed in r²SCAN, in Å, from the guest outwards. The boundary is normal to z.", "cell": [[9.406, 4.457, 0.0], [0.0, 8.913, 0.0], [0.0, 0.0, 27.75]], "atoms": "Si 0.00 0.00 0.00; Rh 0.00 0.06 2.42; Rh 0.00 -2.39 -0.97; Rh 1.33 -0.40 -2.18; Rh -1.33 -0.40 -2.17; Rh 1.33 2.01 -0.98; Rh -1.33 2.01 -0.98; Rh 2.66 0.00 0.06; Rh -2.66 0.00 0.06; Rh 1.35 -2.00 1.31; Rh -1.36 -2.00 1.31; Rh 0.00 2.47 1.32; Rh 0.00 1.64 -3.32; Rh 2.69 0.03 2.60; Rh -2.70 0.03 2.60; Rh 2.69 -2.42 -1.01; Rh -2.69 -2.42 -1.01; Rh 2.69 2.44 1.32; Rh -2.70 2.44 1.32; Rh 0.00 -2.40 3.62; Rh 1.33 2.04 3.64; Rh -1.34 2.04 3.64; Rh 0.00 -0.80 -4.46; Rh 1.34 -2.82 -3.32; Rh -1.34 -2.82 -3.32; Rh 2.68 1.63 -3.32; Rh -2.69 1.63 -3.32; Rh 0.00 4.04 -2.18; Rh 4.02 -0.40 -2.18; Rh -4.02 -0.40 -2.18; Rh 4.02 2.03 -1.00; Rh -4.02 2.03 -1.00; Rh -1.35 -4.44 0.06; Rh 1.35 4.48 0.06; Rh 4.03 -2.01 1.32; Rh -4.04 -2.01 1.32; Rh 1.33 -0.39 4.81; Rh -1.34 -0.39 4.82; Rh 2.68 -2.41 3.65; Rh -2.68 -2.41 3.65; Rh 2.69 -0.80 -4.48; Rh -2.69 -0.80 -4.48; Rh -1.35 -4.43 2.59; Rh 2.68 4.06 -2.19; Rh 1.34 4.49 2.59; Rh 4.03 2.04 3.65; Rh -4.03 2.04 3.65; Rh 1.34 1.22 -5.61; Rh -1.35 1.22 -5.61; Rh -1.35 3.65 -4.46; Rh 1.35 3.65 -4.46; Rh -4.03 -2.83 -3.32; Rh -2.69 -4.85 -2.19; Rh -4.03 -4.44 0.06; Rh 4.03 4.47 0.06; Rh 0.00 1.64 5.96; Rh 4.03 -0.39 4.83; Rh -4.03 -0.39 4.83; Rh 0.00 4.06 4.82; Rh 0.00 -3.23 -5.61; Rh -4.03 -4.43 2.59; Rh 4.02 4.48 2.59; Rh 1.34 -2.82 5.96; Rh -1.34 -2.82 5.96; Rh 2.68 1.64 5.96; Rh -2.69 1.64 5.96; Rh 2.68 4.06 4.83; Rh 1.34 -1.21 -6.76; Rh -1.34 -1.21 -6.76; Rh -2.69 -3.23 -5.62; Rh 4.03 1.22 -5.61; Rh -4.03 1.22 -5.61; Rh 4.03 3.65 -4.46; Rh 0.00 -0.79 7.10; Rh -2.69 -4.85 4.83; Rh 0.00 3.25 -6.76; Rh 2.68 -0.79 7.10; Rh -2.68 -0.79 7.10; Rh -4.03 -2.82 5.97; Rh 0.00 0.82 -7.91; Rh 4.03 -1.21 -6.76; Rh -4.03 -1.21 -6.76; Rh 2.69 3.25 -6.76; Rh -4.03 -5.26 -4.46; Rh 4.03 6.08 -3.32; Rh 1.34 3.66 7.11; Rh -1.34 3.66 7.11; Rh 2.69 0.82 -7.91; Rh -2.69 0.82 -7.91; Rh 2.68 5.68 -5.61; Rh 1.34 1.23 8.26; Rh -1.34 1.23 8.26; Rh 1.34 -3.64 -7.91; Rh -1.34 -3.64 -7.91; Rh 0.00 -3.23 8.25; Rh 4.03 3.66 7.11; Rh 0.00 -1.61 -9.05; Rh -2.69 -5.66 -6.76; Rh -2.69 -3.23 8.26; Rh 4.03 1.23 8.26; Rh -4.03 1.23 8.26; Rh 4.03 6.09 5.97; Rh 2.69 -1.61 -9.05; Rh -2.69 -1.61 -9.05; Rh -1.34 -1.20 9.40; Rh 1.34 -1.20 9.40; Rh -1.34 2.85 -9.04; Rh 1.34 2.85 -9.04; Rh -4.03 -3.64 -7.90; Rh -4.03 -5.25 7.11; Rh 0.00 3.25 9.40; Rh 4.03 -1.20 9.40; Rh -4.03 -1.20 9.40; Rh 4.03 2.85 -9.04; Rh 2.69 3.25 9.40; Rh 4.03 5.27 -7.90; Rh 1.34 0.42 -10.23; Rh -1.35 0.42 -10.23; Rh 2.68 5.69 8.26; Rh 0.00 0.82 10.55; Rh 2.69 0.82 10.55; Rh -2.69 0.82 10.55; Rh 0.00 -4.04 -10.23; Rh 4.03 0.42 -10.23; Rh -4.03 0.42 -10.23; Rh 1.34 -3.63 10.55; Rh -1.34 -3.63 10.55; Rh -2.69 -5.66 9.40; Rh -2.69 -4.04 -10.23; Rh -1.34 -2.02 -11.29; Rh 1.34 -2.02 -11.29; Rh 0.00 2.43 -11.29; Rh -4.03 -6.06 -9.04; Rh 2.69 4.87 -10.23; Rh 0.00 -1.60 11.69; Rh -2.69 2.43 -11.29; Rh 2.69 2.43 -11.29; Rh -4.03 -3.63 10.55; Rh -2.69 -1.60 11.69; Rh 2.69 -1.60 11.69; Rh 1.34 2.85 11.69; Rh -1.34 2.85 11.69; Rh -4.03 -2.02 -11.29; Rh 4.03 -2.02 -11.29; Rh 4.03 5.28 10.55; Rh 0.00 0.01 -12.55; Rh 4.03 2.85 11.69; Rh 2.69 0.01 -12.55; Rh -2.69 0.01 -12.55; Rh 1.34 0.42 12.87; Rh -1.35 0.42 12.87; Rh -1.34 -4.45 -12.55; Rh 1.34 4.46 -12.55; Rh 0.00 -4.04 12.87; Rh 4.03 0.42 12.87; Rh -4.03 0.42 12.87; Rh -2.69 -4.04 12.87; Rh -4.03 -6.06 11.69; Rh -4.03 -4.45 -12.55; Rh 4.03 4.46 -12.55; Rh 2.69 4.87 12.87; Rh -1.34 -2.02 -13.82; Rh 1.34 -2.02 -13.82; Rh 0.00 2.43 -13.82; Rh -2.69 2.43 -13.82; Rh 2.69 2.43 -13.82; Rh -4.03 -2.02 -13.82; Rh 4.03 -2.02 -13.82"}, "run_times": ["relaxations with the learned potential PET-MAD, which propose the guest's sites, 3 runs (108 to 168 atoms): 167 to 312 s each on 16 vCPUs (AMD EPYC).", "r²SCAN relaxation, 3 runs (108 to 109 atoms): 100 to 210 s each on 8 vCPUs (AMD EPYC).", "r²SCAN single point, with a search for lower electronic states, in the DFT code, 8 runs (108 to 169 atoms): 33 to 257 s each on one H200.", "PBEsol stresses of the perfect crystal, for its lattice, in the DFT code (1 atoms): 6 s on 16 vCPUs (AMD EPYC).", "PBEsol single point, with a search for lower electronic states, in the DFT code, 2 runs (108 atoms): 144 to 191 s each on 8 vCPUs (AMD EPYC).", "RPBE stresses of the perfect crystal, for its lattice, in the DFT code (1 atoms): 5 s on 16 vCPUs (AMD EPYC).", "RPBE single point, with a search for lower electronic states, in the DFT code, 2 runs (108 atoms): 247 to 358 s each on 8 vCPUs (AMD EPYC).", "r²SCAN relaxation, 7 runs (168 to 169 atoms): 13 to 23 s each on one H200.", "r²SCAN relaxation, 5 runs (168 to 169 atoms): 12 to 14 s each on one H100.", "r²SCAN single point, with a search for lower electronic states, in the DFT code, 2 runs (168 to 169 atoms): 72 to 87 s each on one H100.", "r²SCAN single point, with a search for lower electronic states, in the DFT code (168 atoms): 2,022 s on 16 vCPUs (AMD EPYC).", "PBEsol single point, with a search for lower electronic states, in the DFT code, 4 runs (168 to 169 atoms): 37 to 43 s each on one H200.", "PBEsol single point, with a search for lower electronic states, in the DFT code (168 atoms): 33 s on one H100.", "RPBE single point, with a search for lower electronic states, in the DFT code, 3 runs (168 to 169 atoms): 34 to 46 s each on one H200.", "RPBE single point, with a search for lower electronic states, in the DFT code, 2 runs (168 atoms): 42 to 52 s each on one H100."]}